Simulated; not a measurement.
{"formula": "Cm2O2Se", "space_group": "P-3m1", "property": "effective masses", "method": {"name": "r²SCAN without spin–orbit coupling or phonons, as the bare bands' conductivity masses, averaged over each edge's carriers at 300 K", "program": "The DFT code and BoltzTraP2 26.3.1", "known_error": "We have no test on magnets or on f bands, whose masses depend strongly on the functional."}, "notes": ["A carrier's mass is the harmonic mean over directions.", "The distance to the next band is the least at one k-point, among the states within 0.1 eV of the edge.", "The masses are averaged over magnetic domains.", "The moments are held in their order, which a real crystal may have lost at 300 K. Another order, even of nearly the same energy, can halve or double a heavy mass.", "The magnetic cell is 4 times as large as the crystal's primitive cell. That folds the bands, so the next band can be the same one, brought from another wavevector.", "In reality an actinide's 5f bands are much changed by spin–orbit coupling and by correlation, which are left out, so the figures for any edge that is made of them are only a rough guide.", "The remaining notes are on the crystal's structure and ground state.", "Nearly all the compounds of Cm from which the hull is built are copies of like elements' compounds, so a missing competing phase is likelier than usual.", "The gap in r²SCAN is typically 20 to 30% too narrow, by our tests.", "With spin–orbit coupling a gap in r²SCAN is usually too narrow, so it needn't be nearer the real one than the gap without.", "r²SCAN can choose the wrong magnetic order, or give one to a crystal that really has none."], "values": {"electron_mass_mₑ": 0.75, "electron_masses_by_direction_mₑ": {"in the ab plane": 0.82, "along c": 0.64}, "electron_density_of_states_mass_mₑ": 0.7, "effective_density_of_conduction_states_at_300_K_per_cm3": 1.5e+19, "distance_to_the_next_conduction_band_of_its_spin_eV": 0.3, "hole_mass_mₑ": 1.0, "hole_masses_by_direction_mₑ": {"in the ab plane": 0.76, "along c": 4.0}, "hole_density_of_states_mass_mₑ": 2.2, "effective_density_of_valence_states_at_300_K_per_cm3": 8.3e+19, "distance_to_the_next_valence_band_of_its_spin_eV": 0.0}, "structure": {"cell": {"a": 3.95, "c": 6.961}, "sites": [["Cm", "2d", "1/3", "2/3", 0.2879], ["O", "2d", "1/3", "2/3", 0.6247], ["Se", "1a", 0, 0, 0]], "relaxed_in": "r²SCAN", "starting_structure": "a guess, made by putting other elements into another crystal's structure, with its cell estimated from like compounds, by learned potentials and a fit to DFT's volumes"}, "ground_state": {"method": "r²SCAN", "program": "dft", "energy_above_hull_meV_per_atom": 0, "magnetic_order": "antiferromagnetic"}, "notes_on_the_results": {"notes": ["Two bands of one spin meet at the valence top, to within 5 meV."]}, "run_times": {"this_property": ["r²SCAN single point with band energies, 6 runs (20 atoms, 144 k-points, spin-polarised): from 52 s (bands at 48 k-points) to 2.1 min (bands at 320 k-points) on 16 vCPUs (AMD EPYC), summing to 9.8 min.", "BoltzTraP2, band interpolation and Boltzmann transport (20 atoms, 8 bands, 598 irreducible k-points): 29 s on 4 vCPUs (AMD EPYC).", "Together these used 2.6 vCPU-hours."]}}